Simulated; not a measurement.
{"formula": "Zr4RuRh3", "space_group": "P4/mmm", "property": "Bader charges", "method": {"name": "r²SCAN, with Bader's analysis of the density", "program": "our DFT code", "known_error": "In our tests on over 100 crystals, our DFT code's and VASP's mean charges of an element differed by 0.01 e in the median, and by about 0.3 e at most, in perchlorates, where our DFT code's match a calculation with all the electrons."}, "notes": ["A Bader charge is not an oxidation state: in a salt it's usually smaller, and in an alloy it also counts how the atoms share the space.", "Our own script averages the atoms' charges, and gives any maximum of the density on a bond between two like atoms of a non-metal or metalloid to those atoms.", "Electrons between the atoms, as in an electride, count as an atom's unless the density has a maximum there."], "values": {"mean_charges_e": {"Zr": 1.56, "Ru": -1.56, "Rh": -1.57}, "mean_basin_volumes_Å3": {"Zr": 13.4, "Ru": 21.8, "Rh": 21.6}}, "structure": {"cell": {"a": 3.274, "c": 13.103}, "sites": [["Zr", "2g", 0, 0, 0.1242], ["Zr", "2g", 0, 0, 0.375], ["Ru", "1c", 0.5, 0.5, 0], ["Rh", "1d", 0.5, 0.5, 0.5], ["Rh", "2h", 0.5, 0.5, 0.2489]], "relaxed_in": "r²SCAN", "starting_structure": "a guess, made by putting other elements into a known structure and scaling its cell"}, "ground_state": {"method": "r²SCAN", "program": "our DFT code", "energy_above_hull_meV_per_atom": 59, "magnetic_order": "none"}, "run_times": {"this_property": ["Our DFT code, r²SCAN single point with Bader charges (8 atoms, 676 k-points): 23 s on 4 vCPUs (AMD EPYC)."]}}